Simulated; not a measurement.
{"formula": "Sr2NAt", "space_group": "R-3m", "property": "band gap", "method": {"name": "HSE06, without phonons or spin–orbit coupling, but for the values that name the coupling", "program": "dft", "known_error": "We have no test against measurement on compounds of Po or At, and in our tests on 56 of Tl, Pb or Bi, HSE06 without spin–orbit coupling missed the measured gap by 0.5 eV on average, and was usually too wide."}, "notes": ["The change that spin–orbit coupling makes to the gap is from HSE06 made self-consistent with it.", "In our tests on 16 gaps under 4 eV, HSE06 with the coupling was 0.2 eV narrower than measured on average, and it can be 1 eV narrower in an ionic crystal.", "Coordinates of k are in the reciprocal axes of the conventional cell.", "The remaining notes are on the crystal's structure and ground state.", "Nearly all the compounds of At from which the hull is built are copies of like elements' compounds, so a missing competing phase is likelier than usual.", "Spin–orbit coupling, left out unless a result names it, is strong in At. In our r²SCAN tests it raised four astatides' formation energies by 0.2 eV per At atom, lowered KAtF₄'s by as much, and narrowed the astatides' gaps by up to 0.9 eV."], "values": {"band_gap_eV": 2.45, "gap_type": "indirect", "valence_top_at": "zone-boundary point k = (0, 0.5, 1)", "conduction_bottom_at": "Γ", "least_direct_gap_eV": 2.55, "least_direct_gap_at": "Γ", "band_gap_with_spin_orbit_eV": 1.84, "gap_type_with_spin_orbit": "direct, or nearly so", "least_direct_gap_with_spin_orbit_eV": 1.84}, "structure": {"cell": {"a": 4.03, "c": 23.594}, "sites": [["Sr", "6c", 0, 0, 0.2781], ["N", "3a", 0, 0, 0], ["At", "3b", 0, 0, 0.5]], "relaxed_in": "r²SCAN+rVV10", "starting_structure": "a guess, made by putting other elements into another crystal's structure, with its cell estimated from like compounds, by learned potentials and a fit to DFT's volumes"}, "ground_state": {"method": "r²SCAN+rVV10", "program": "dft", "energy_above_hull_meV_per_atom": 0, "band_gap_eV": 2.01, "band_gap_with_spin_orbit_eV": 1.62, "magnetic_order": "none"}, "run_times": {"this_property": ["HSE06 single point with band energies (4 atoms, 100 k-points, bands at 2 k-points): 18 s on 16 vCPUs (AMD EPYC).", "HSE06 single point (4 atoms, 32 k-points): 8 s on 16 vCPUs (AMD EPYC).", "HSE06+SOC single point (4 atoms, 32 k-points): 21 s on 16 vCPUs (AMD EPYC).", "Together these used 13 vCPU-minutes."]}}